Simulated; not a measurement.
{"series": "Local modes of Mo_W–H_i in bulk 2H-WS₂, by charge", "what_changes": "the charge", "about": "These values are gathered from the members' own records, and the series may have further members that aren't given here. A pair of members is compared in the methods that have both. The methods disagree on it if two put it in opposite orders, each by more than any stated margin, and it's otherwise too close to tell if one is within that margin. Signs are counted likewise. A percentage is null where the mean size is within the margin. Agreement between methods doesn't show that they're right.", "quantities": [{"quantity": "the harmonic wavenumber of the highest local vibrational mode of the defect's light atoms and their neighbours, in cm⁻¹", "methods_and_checks": ["Plane-wave PAW DFT in VASP, by finite displacements, in cells of 64 to 224 sites. Each method relaxes the defect itself, on one fixed lattice. A mode counts as local only outside the host's phonon bands, so a defect with none may still vibrate faster than one whose mode lies in a gap between them. Another method's value is for the mode that is highest in r²SCAN, though it may not be that method's own highest. It's r²SCAN's value times their ratio, which may be from a smaller cell or fewer k-points. A small v is a vacancy. For modes of H, r²SCAN passed a check against 43 measured lines, mostly stretches, in Si, Ge, III–V and II–VI compounds and oxides. Taking the anharmonic fundamental where one is given, it was 3.3% off on average and 12% at worst, and its changes between defects in one host were 15% off, with the right sign in all 61 that were over 3%. Ten of those stretches have only a harmonic value, which was 5% too high on average. With the same anharmonic shifts, HSE06 was about 4% off (mostly too high), PBEsol 6% (mostly too low) and RPBE 3%."], "members": [{"member": "-1", "note": "In r²SCAN it lies 280% above the host's phonon bands. The light atom with the largest share is H (98%), which is nearest to S at 1.45 Å.", "r²SCAN": 1708.0, "HSE06": 1882.0, "PBEsol": 1376.0, "RPBE": 1551.0}, {"member": "0", "note": "In r²SCAN it lies 351% above the host's phonon bands. The light atom with the largest share is H (98%), which is nearest to S at 1.40 Å.", "r²SCAN": 2026.0, "HSE06": 2176.0, "PBEsol": 1715.0, "RPBE": 1900.0}, {"member": "+1", "note": "In r²SCAN it lies 254% above the host's phonon bands. The light atom with the largest share is H (100%), which is nearest to W at 1.85 Å and W at 1.85 Å.", "r²SCAN": 1590.0, "HSE06": 1604.0, "PBEsol": 1582.0, "RPBE": 1581.0}], "agreement": {"margin": 10.0, "all methods": {"on_each_member's_sign": {"agree": 3, "disagree": 0}, "on_each_pair's_order": {"agree": 2, "disagree": 1}}, "HSE06 against r²SCAN": {"on_each_member's_sign": {"agree": 3, "disagree": 0}, "on_each_pair's_order": {"agree": 3, "disagree": 0}, "mean_difference": 113.0, "mean_absolute_difference_as_percent_of_the_mean_size": 6.3, "mean_absolute_difference_in_changes_between_members_as_percent_of_their_mean_size": 36.7}, "PBEsol against r²SCAN": {"on_each_member's_sign": {"agree": 3, "disagree": 0}, "on_each_pair's_order": {"agree": 2, "disagree": 1}, "mean_difference": -217.0, "mean_absolute_difference_as_percent_of_the_mean_size": 12.2, "mean_absolute_difference_in_changes_between_members_as_percent_of_their_mean_size": 74.3}, "RPBE against r²SCAN": {"on_each_member's_sign": {"agree": 3, "disagree": 0}, "on_each_pair's_order": {"agree": 2, "disagree": 1}, "mean_difference": -97.3, "mean_absolute_difference_as_percent_of_the_mean_size": 5.5, "mean_absolute_difference_in_changes_between_members_as_percent_of_their_mean_size": 33.9}}}]}